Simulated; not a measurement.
{"property": "nucleation of a metal on a surface: a small cluster, flat against heaped", "metal": "Mn", "atoms": 5, "substrate": "monolayer h-BN", "series": ["Mn clusters on monolayer h-BN, by the number of atoms", "Clusters of 5 atoms on monolayer h-BN, by the metal", "Clusters of 5 Mn atoms, by the substrate"], "slab": "It's one free-standing layer. Its cell has 50 atoms.", "method": "Plane-wave PAW DFT, with a dipole correction, a 2×2 k-mesh and 0.03 eV of Gaussian smearing, from which the energies are extrapolated to none. r²SCAN+rVV10 (cutoff 510 eV) chose the structures. PBEsol (510 eV) and rev-vdW-DF2 (510 eV) relaxed those again wherever they give a value, with no wider search. Each of these has its own lattice constant. In the DFT code each final energy had a search for lower electronic states with collinear spins, which doesn't try every magnetic order. There is no spin–orbit, zero-point or thermal term, and no vibrations were calculated. The free atom is in each method's lowest state, which needn't be the real atom's.", "search": "The learned potentials PET-MAD-S v1.6.0 and PET-OMat-S v1.0.0 (with D3) and a third one relaxed 470 random, grown and altered starts, and any that split or came within 4.3 Å of its periodic image was dropped. r²SCAN+rVV10 at 450 eV on a 1×1 k-mesh shifted off Γ began to relax 17 of their low structures, and went on with 11, of which 4 had the full settings. A potential also chose some of the relaxations' steps, but every structure here ends on DFT's own forces (at most 0.06 eV/Å, or 0.08 in the other relaxed methods).", "definitions": "A cluster is heaped if an atom sits on top of others, or stands over 1.2 Å above one and clearly further from the slab, so an upright one counts. Any other is called flat, and can be tilted, puckered or even three-dimensional. Either may be a saddle. One under which a bond of the slab has parted counts apart, as reacted. Reactions, alloying and defects weren't searched for. But for their difference, the energies are of the lower of flat and heaped, and a positive binding is a gain.", "known_errors": "This method missed our own marks against measurements. In r²SCAN+rVV10, dimers' binding on metals had a median error of 47% (0.09 eV; always guessing the measured median gives 34%), too strong in 6 of 14, with the right sign in 10 of 11 changes over 0.1 eV. Lone atoms' binding, nearly all on metals, had a median error of 26% (0.53 eV; always guessing the measured median gives 15%), too strong in 21 of 26, with the right sign in 48 of 62 changes over 0.1 eV. Whether the flat cluster of six is the lower gave the observed wetting in 50 of 59 pairs, and wrongly said 'wets' in 9 and 'does not wet' in 0, while guessing that metals alone are wetted gets 50. No nitride, silica or passivated face was among these. A search of twice the effort from another seed, on 25 random pairs of this sort, ended over 0.1 eV lower for 8 of 129 structures and as much higher for 1 (by at most 1.2 eV, or 11% of that one's binding against free atoms). It found 6 forms that the first hadn't, and missed 3. With a denser mesh (and a metal one layer thicker) or a wider sheet, the binding per atom of 12 clusters of four against free atoms moved by at most 0.09 eV (2%). Heaped less flat moved by at most 0.11 eV (10% of its mean size), but for one case whose new search missed the lowest heap, by 2.0 eV.", "doubts": ["Some of these results are doubtful; see the notes after them."], "energies_eV": {"heaped less flat, for the whole cluster (positive if flat is lower)": {"r²SCAN+rVV10": -1.45}, "binding per atom, against lone adatoms": {"r²SCAN+rVV10": 1.21, "PBEsol": 1.84, "rev-vdW-DF2": 1.33}, "binding of the last atom, against a lone adatom": {"r²SCAN+rVV10": 1.95, "PBEsol": 3.68, "rev-vdW-DF2": 2.85}, "binding per atom, against free atoms": {"r²SCAN+rVV10": 1.37, "PBEsol": 1.92, "rev-vdW-DF2": 1.49}, "binding against two clusters, of 3 and 2 atoms": {"r²SCAN+rVV10": 3.23, "PBEsol": 4.56, "rev-vdW-DF2": 3.87}}, "agreement_on_the_sign": {"binding per atom, against lone adatoms": "all 3 methods agree"}, "changes_of_form": ["In PBEsol the flat cluster became heaped.", "In rev-vdW-DF2 the flat cluster became heaped.", "Of the flat structures that r²SCAN+rVV10 followed, 6 became heaped. So the one that is given may be barely stable, or a saddle.", "The methods' values for the flat cluster are of unlike magnetic states, whose atoms' moments sum to 24.6 μB in r²SCAN+rVV10, 1.0 μB in PBEsol and 20.7 μB in rev-vdW-DF2."], "structures_in_r²SCAN+rVV10": {"surface_cell_ang": [[12.5, 0.0], [6.25, 10.82]], "flat": {"shape": "planar", "raised_atoms": 0, "distances_between_neighbours_ang": [2.63, 2.72, 2.72, 2.73, 2.75, 2.83, 2.95], "each_atom's_nearest_in_the_slab_ang": ["N 3.34", "N 3.65", "N 2.98, B 3.19, B 3.36", "N 3.68", "N 3.09, B 3.27, B 3.44, B 3.54"], "heights_over_the_clean_slab's_highest_atom_but_H_ang": [3.29, 3.58, 2.99, 3.61, 3.06], "largest_move_of_a_slab_atom_but_H_ang": 0.08, "bader_charge_e": 0.17, "atoms'_Hirshfeld_moments_muB": [4.8, 4.6, 5.3, 4.7, 5.2], "moment_of_the_cell_muB": 25.0, "highest_filled_and_lowest_empty_level_on_the_mesh_from_the_vacuum_eV": [-3.8, -3.19], "binding_within_the_cluster_lifted_off_and_frozen_eV": 4.6, "binding_of_that_frozen_cluster_to_the_slab_eV": 0.81, "distance_to_its_periodic_image_ang": 6.8, "atoms_from_its_middle_ang": ["Mn -1.35 1.38 -0.01", "Mn 0.04 -0.93 0.27", "Mn -2.85 -0.90 -0.32", "Mn 1.35 1.35 0.30", "Mn 2.82 -0.90 -0.25"], "nearest_slab_atoms_ang": ["N -2.52 -0.86 -3.27", "N 2.48 -0.86 -3.32", "B -3.78 -1.59 -3.29", "B 3.73 -1.59 -3.31", "N -1.27 1.30 -3.35", "B -2.52 0.59 -3.31", "B 2.48 0.58 -3.34", "B -1.27 -1.59 -3.31"]}, "heaped": {"shape": "three-dimensional", "raised_atoms": 3, "distances_between_neighbours_ang": [2.56, 2.57, 2.59, 2.6, 2.6, 2.66, 2.68, 2.69, 2.69], "each_atom's_nearest_in_the_slab_ang": ["N 4.71", "B 3.89", "N 2.20, B 2.43", "B 4.33", "N 2.20, B 2.41"], "heights_over_the_clean_slab's_highest_atom_but_H_ang": [4.87, 4.22, 2.45, 4.45, 2.45], "largest_move_of_a_slab_atom_but_H_ang": 0.46, "bader_charge_e": 0.45, "atoms'_Hirshfeld_moments_muB": [4.5, 4.4, -4.1, 4.6, -4.3], "moment_of_the_cell_muB": 5.0, "highest_filled_and_lowest_empty_level_on_the_mesh_from_the_vacuum_eV": [-3.71, -2.99], "binding_within_the_cluster_lifted_off_and_frozen_eV": 5.81, "binding_of_that_frozen_cluster_to_the_slab_eV": 1.04, "distance_to_its_periodic_image_ang": 9.4, "atoms_from_its_middle_ang": ["Mn 0.98 -1.42 1.19", "Mn 0.96 1.09 0.53", "Mn 0.35 -0.83 -1.24", "Mn -1.36 -0.23 0.76", "Mn -0.93 1.39 -1.24"], "nearest_slab_atoms_ang": ["N 0.11 -0.94 -3.42", "N -1.17 1.28 -3.42", "B 0.12 0.54 -3.23", "B 1.37 -1.65 -3.61", "B -1.15 2.72 -3.60", "B -1.16 -1.64 -3.58", "B -2.41 0.53 -3.58", "N 1.36 1.26 -3.57", "N 0.10 3.42 -3.62", "N 2.60 -0.91 -3.66"]}}, "lone_adatom": {"binding_against_the_free_atom_eV": {"r²SCAN+rVV10": 0.17, "PBEsol": 0.08, "rev-vdW-DF2": 0.16}, "in_r²SCAN+rVV10": {"each_atom's_nearest_in_the_slab_ang": ["B 3.67"], "heights_over_the_clean_slab's_highest_atom_but_H_ang": [3.43], "largest_move_of_a_slab_atom_but_H_ang": 0.02, "bader_charge_e": 0.05, "atoms'_Hirshfeld_moments_muB": [5.0], "moment_of_the_cell_muB": 5.0, "highest_filled_and_lowest_empty_level_on_the_mesh_from_the_vacuum_eV": [-4.49, -2.7]}}, "free_atom's_unpaired_electrons": {"r²SCAN+rVV10": 5.0, "PBEsol": 5.0, "rev-vdW-DF2": 5.0, "HSE06+D3(BJ)": 5.0}, "clean_slab_in_r²SCAN+rVV10": {"band_edges_from_the_vacuum_on_a_3x3_mesh_through_Gamma_eV": [-6.04, -0.84]}, "other_runs": "Those of the lone adatom, the clean slab and the other references are in this pair's record of two atoms, and each smaller cluster's in its own.", "notes_on_the_results": {"doubts": ["The program questioned the state or energy of the flat cluster in PBEsol (unconfirmed_state)."]}, "run_times": ["relaxations with a learned potential, and not DFT, 5 runs (55 atoms): 1 to 9 s each on one shared H100.", "search for a cluster's structures on the learned potential PET-MAD-S v1.6.0 (55 atoms): 379 s on 8 vCPUs (AMD EPYC).", "search for a cluster's structures on the learned potential PET-OMat-S v1.0.0 (55 atoms): 353 s on 8 vCPUs (AMD EPYC).", "r²SCAN+rVV10 points of a first look at a cluster, in the DFT code, 4 runs (55 atoms): 133 to 328 s each on 8 vCPUs (AMD EPYC, AMD EPYC 9755, Intel Xeon).", "r²SCAN+rVV10 points of a first look at a cluster (first steps chosen on PET-MAD-S v1.6.0, corrected to them), in the DFT code, 8 runs (55 atoms): 128 to 479 s each on 8 vCPUs (AMD EPYC, AMD EPYC 9755, Intel Xeon).", "r²SCAN+rVV10 points of a first look at a cluster (first steps chosen on PET-OMat-S v1.0.0, corrected to them), in the DFT code, 5 runs (55 atoms): 105 to 301 s each on 8 vCPUs (AMD EPYC, AMD EPYC 9755, Intel Xeon).", "r²SCAN+rVV10 points that relax a cluster (first steps chosen on PET-OMat-S v1.0.0, corrected to them), in the DFT code, 3 runs (55 atoms): 62 to 849 s each on 8 vCPUs (AMD EPYC 9755, Intel Xeon).", "r²SCAN+rVV10 points that relax a cluster (first steps chosen on PET-MAD-S v1.6.0, corrected to them), in the DFT code, 4 runs (55 atoms): 553 to 1,887 s each on 8 vCPUs (AMD EPYC, AMD EPYC 9755, Intel Xeon).", "r²SCAN+rVV10 points that relax a cluster, in the DFT code, 4 runs (55 atoms): 25 to 100 s each on 8 vCPUs (AMD EPYC 9755).", "r²SCAN+rVV10 points that relax a cluster, with the search for lower states (first steps chosen on PET-OMat-S v1.0.0, corrected to them), in the DFT code, 2 runs (55 atoms): 1,079 to 2,735 s each on 16 vCPUs (AMD EPYC 9755).", "r²SCAN+rVV10 points that relax a cluster, with the search for lower states (first steps chosen on PET-MAD-S v1.6.0, corrected to them), in the DFT code (55 atoms): 529 s on 16 vCPUs (Intel Xeon 6975P-C).", "r²SCAN+rVV10 points that relax a cluster, with the search for lower states, in the DFT code, 2 runs (55 atoms): 643 to 1,029 s each on 16 vCPUs (AMD EPYC 9755, Intel Xeon).", "PBEsol points that relax a cluster, with the search for lower states, in the DFT code, 3 runs (55 atoms): 588 to 948 s each on 16 vCPUs (AMD EPYC, Intel Xeon).", "rev-vdW-DF2 points that relax a cluster, with the search for lower states, in the DFT code, 2 runs (55 atoms): 2,048 to 2,169 s each on 16 vCPUs (Intel Xeon).", "r²SCAN+rVV10 single points of a cluster lifted off its slab, with the search for lower states, in the DFT code, 2 runs (5 atoms): 168 to 940 s each on 8 vCPUs (AMD EPYC, Intel Xeon).", "PBEsol points that relax a cluster, with the search for lower states (first steps chosen on PET-OMat-S v1.0.0, corrected to them), in the DFT code (55 atoms): 798 s on 16 vCPUs (Intel Xeon).", "rev-vdW-DF2 points that relax a cluster, with the search for lower states (first steps chosen on PET-OMat-S v1.0.0, corrected to them), in the DFT code (55 atoms): 343 s on 16 vCPUs (AMD EPYC)."]}